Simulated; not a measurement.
{"formula": "Zr12CuAl3", "space_group": "P4/mmm", "property": "Bader charges", "method": {"name": "r²SCAN, with Bader's analysis of the density", "program": "our DFT code", "known_error": "In our tests on over 100 crystals, our DFT code's and VASP's mean charges of an element differed by 0.01 e in the median, and by about 0.3 e at most, in perchlorates, where our DFT code's match a calculation with all the electrons."}, "notes": ["Sites are numbered by element in the order of the structure's list, and are given only where an element's atoms differ by 0.05 e or more.", "A Bader charge is not an oxidation state: in a salt it's usually smaller, and in an alloy it also counts how the atoms share the space.", "Our own script averages the atoms' charges, and gives any maximum of the density on a bond between two like atoms of a non-metal or metalloid to those atoms.", "Electrons between the atoms, as in an electride, count as an atom's unless the density has a maximum there."], "values": {"mean_charges_e": {"Zr": 0.44, "Cu": -1.5, "Al": -1.27}, "charges_of_unlike_sites_e": {"Zr1": 0.43, "Zr2": 0.43, "Zr3": 0.44, "Zr4": 0.48, "Zr5": 0.41}, "mean_basin_volumes_Å3": {"Zr": 19.7, "Cu": 22.4, "Al": 24.3}}, "structure": {"cell": {"a": 4.361, "c": 17.417}, "sites": [["Zr", "1a", 0, 0, 0], ["Zr", "1b", 0, 0, 0.5], ["Zr", "2g", 0, 0, 0.2476], ["Zr", "4i", 0, 0.5, 0.1226], ["Zr", "4i", 0, 0.5, 0.3743], ["Cu", "1c", 0.5, 0.5, 0], ["Al", "1d", 0.5, 0.5, 0.5], ["Al", "2h", 0.5, 0.5, 0.2468]], "relaxed_in": "r²SCAN", "starting_structure": "a guess, made by putting other elements into a known structure and scaling its cell"}, "ground_state": {"method": "r²SCAN", "program": "our DFT code", "energy_above_hull_meV_per_atom": 39, "magnetic_order": "none"}, "run_times": {"this_property": ["Our DFT code, r²SCAN single point with Bader charges (16 atoms, 676 k-points): 30 s on 16 vCPUs (Intel Xeon)."]}}